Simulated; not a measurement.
{"material": "LuNi2Si2", "structure_type": "space group I4/mmm", "space_group": "I4/mmm (139)", "method": "Plane-wave PAW DFT, on a perfect, fully ordered crystal. r²SCAN, PBEsol and RPBE each relaxed it at 0 K within its space group, and searched its primitive cell for a lower electronic or magnetic state. Each keeps its own lattice. The main method is r²SCAN, whose lattice and moments any further method takes, with no such search. Spin–orbit coupling is left out unless it's named. The values are thermal means at 295 K over the interpolated bands' Fermi surface, of both spins. ρλ is the resistivity times the mean free path if every state has the same path, and at equal specularity and reflection a lower one usually means that walls and grain boundaries cost less. Its mean is that of the mean conductivity. The ballistic conductance is per area of the named plane. Sheets are counted in the double-zone scheme where the space group sticks bands together. These values have no lab check of their own.", "conventional_cell_by_method": {"r²SCAN": {"a_A": 3.8829, "c_A": 9.4538}, "PBEsol": {"a_A": 3.8623, "c_A": 9.4361}, "RPBE": {"a_A": 3.9474, "c_A": 9.5914}}, "primitive_cell_in_r²SCAN": {"vectors_A": [[-1.9415, 1.9415, 4.7269], [1.9415, -1.9415, 4.7269], [1.9415, 1.9415, -4.7269]], "fractional_sites": [["Lu", 0.0, 0.0, 0.0], ["Ni", 0.75, 0.25, 0.5], ["Ni", 0.25, 0.75, 0.5], ["Si", 0.3747, 0.3747, 0.0], ["Si", 0.6253, 0.6253, 0.0]]}, "by_method": {"r²SCAN": {"rho_lambda_1e-16_ohm_m2": {"along a": 11.5, "along c": 7.39, "mean": 9.7}, "ballistic_conductance_1e15_S_m2": {"(001)": 0.881, "(100)": 0.702, "(110)": 0.667, "(101)": 0.746, "(111)": 0.696, "mean over all planes": 0.773}, "area_of_both_spins_per_A2": 31.5, "mean_speed_1e5_m_s": 5.39, "states_per_eV_and_atom": 0.634}, "PBEsol": {"rho_lambda_1e-16_ohm_m2": {"along a": 11.3, "along c": 7.19, "mean": 9.5}, "ballistic_conductance_1e15_S_m2": {"(001)": 0.905, "(100)": 0.714, "(110)": 0.68, "(101)": 0.759, "(111)": 0.71, "mean over all planes": 0.789}, "area_of_both_spins_per_A2": 32.2, "mean_speed_1e5_m_s": 5.16, "states_per_eV_and_atom": 0.66}, "RPBE": {"rho_lambda_1e-16_ohm_m2": {"along a": 12.0, "along c": 7.49, "mean": 9.99}, "ballistic_conductance_1e15_S_m2": {"(001)": 0.865, "(100)": 0.676, "(110)": 0.644, "(101)": 0.72, "(111)": 0.673, "mean over all planes": 0.75}, "area_of_both_spins_per_A2": 30.6, "mean_speed_1e5_m_s": 5.03, "states_per_eV_and_atom": 0.68}, "r²SCAN with spin–orbit coupling": {"rho_lambda_1e-16_ohm_m2": {"along a": 11.5, "along c": 7.44, "mean": 9.75}, "ballistic_conductance_1e15_S_m2": {"(001)": 0.876, "(100)": 0.698, "(110)": 0.666, "(101)": 0.742, "(111)": 0.695, "mean over all planes": 0.77}, "area_of_both_spins_per_A2": 31.4, "mean_speed_1e5_m_s": 5.36, "states_per_eV_and_atom": 0.634}, "LAK": {"rho_lambda_1e-16_ohm_m2": {"along a": 11.4, "along c": 7.61, "mean": 9.8}, "ballistic_conductance_1e15_S_m2": {"(001)": 0.861, "(100)": 0.704, "(110)": 0.665, "(101)": 0.743, "(111)": 0.694, "mean over all planes": 0.766}, "area_of_both_spins_per_A2": 31.2, "mean_speed_1e5_m_s": 5.23, "states_per_eV_and_atom": 0.648}, "TASK": {"rho_lambda_1e-16_ohm_m2": {"along a": 11.5, "along c": 7.46, "mean": 9.74}, "ballistic_conductance_1e15_S_m2": {"(001)": 0.875, "(100)": 0.703, "(110)": 0.666, "(101)": 0.744, "(111)": 0.692, "mean over all planes": 0.77}, "area_of_both_spins_per_A2": 31.4, "mean_speed_1e5_m_s": 5.75, "states_per_eV_and_atom": 0.594}, "HSE06": {"rho_lambda_1e-16_ohm_m2": {"along a": 11.8, "along c": 7.08, "mean": 9.66}, "ballistic_conductance_1e15_S_m2": {"(001)": 0.907, "(100)": 0.69, "(110)": 0.657, "(101)": 0.744, "(111)": 0.688, "mean over all planes": 0.776}, "area_of_both_spins_per_A2": 31.6, "mean_speed_1e5_m_s": 7.08, "states_per_eV_and_atom": 0.468}}, "mean_rho_lambda": {"range_across_methods_as_percent_of_their_mean": 5.0, "over_copper's_in_the_same_functional": {"r²SCAN": 1.48, "PBEsol": 1.46, "RPBE": 1.44, "r²SCAN with spin–orbit coupling": 1.48, "LAK": 1.49, "TASK": 1.48, "HSE06": 1.47}}, "sheets_in_r²SCAN_at_0_K_with_at_least_1_percent_of_the_area": [{"copies": 1, "form": "open", "percent_of_the_area": 58.0, "mean_speed_1e5_m_s": 4.76}, {"copies": 1, "form": "open", "percent_of_the_area": 22.0, "mean_speed_1e5_m_s": 4.46}, {"copies": 1, "form": "closed, around holes", "percent_of_the_area": 20.0, "mean_speed_1e5_m_s": 7.54}], "percent_of_the_projected_states_within_0.1_eV_of_the_Fermi_level_in_r²SCAN": {"Lu s": 1, "Lu d": 22, "Ni s": 1, "Ni p": 2, "Ni d": 48, "Si s": 2, "Si p": 22, "Si d": 1}, "run_times": ["r²SCAN relaxation of the crystal, with a search for lower electronic states, in the DFT code (5 atoms): 615 s on 32 vCPUs (Intel Xeon).", "PBEsol relaxation of the crystal, with a search for lower electronic states, in the DFT code (5 atoms): 154 s on 32 vCPUs (AMD EPYC).", "RPBE relaxation of the crystal, with a search for lower electronic states, in the DFT code (5 atoms): 134 s on 32 vCPUs (AMD EPYC).", "r²SCAN Fermi surface, in the DFT code (5 atoms): 38 s on 16 vCPUs (AMD EPYC 9755).", "PBEsol Fermi surface, in the DFT code (5 atoms): 28 s on 16 vCPUs (Intel Xeon).", "RPBE Fermi surface, in the DFT code (5 atoms): 27 s on 16 vCPUs (Intel Xeon).", "r²SCAN with spin–orbit coupling Fermi surface, in the DFT code (5 atoms): 75 s on 16 vCPUs (Intel Xeon 6975P-C).", "LAK Fermi surface, in the DFT code (5 atoms): 35 s on 16 vCPUs (Intel Xeon 6975P-C).", "TASK Fermi surface, in the DFT code (5 atoms): 25 s on 16 vCPUs (Intel Xeon).", "HSE06 Fermi surface, in the DFT code (5 atoms): 83 s on 16 vCPUs (Intel Xeon)."]}